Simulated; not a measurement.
{"subject": "A substitution in water: the Si–O bond of SiF₃–OH, attacked in water by OH⁻, with 3 further water molecules", "context": "The molecule can be a dissolved product of etching. The etchant is met in TMAH, KOH and ammonia baths. Clusters and etchants are crossed systematically, so this needn't be a workable etch, and one step's rate isn't a film's etch rate.", "cluster_smiles": "F[Si:1](F)(F)[OH:2]", "etchant_smiles": "[OH-:3]", "numbered_atoms": "1 is the centre, 2 leaves it, and 3 or an atom like it attacks. Protons on N, O, S and halogens are free to move, so the names are of the starting forms.", "total_charge": -1, "method": {"search": "A learned potential (OrbMol-v2), with a correction for the solvent that we fitted to DFT, searched at random for the complexes, intermediates and saddles, with protons passing directly or by way of the other molecules. It kept only paths on which the named etchant breaks the named bond, though a water may bind the centre too, and which leave the cluster's other bonds whole. So an attack by another of the molecules, on another bond or on a capping group may be faster. Most of that search ran on a quicker network that we taught to copy the potential, which then refined the lowest. All structures are closed shells, so no path by way of radicals, or of the solid's own electrons and holes, was searched.", "structures_and_vibrations": "B3LYP-D4 in PySCF, in a C-PCM continuum of water with SMD's radii (but at least 2 Å for metals), then converged the lowest candidates, followed each saddle downhill to both its ends by relaxations in short steps, and gave the vibrations, by differences of its forces. Its basis is def2-SVP on H to F, and def2-TZVP on heavier atoms without the main groups' f functions, with diffuse functions on N, chalcogens and halogens. Every structure, vibration and energy here is from DFT or beyond. ", "energies": "Final energies are single points by PySCF, in the def2-TZVPD basis with density fitting, in SMD's continuum of water at 25 °C, with SMD18's radii for Br and I and at least 2 Å for each metal. Elements past Kr have def2's scalar-relativistic core potentials, and there is no other relativity, no spin–orbit coupling and no counterpoise correction. The second continuum is C-PCM, with 1.2 times the van der Waals radii (1.32 Å for H, and at least 2.4 Å for metals) and no surface tensions. The values in a vacuum are on the same structures. There most ions with two or more negative charges don't bind their last electrons, which only the basis holds in. CCSD(T) is a composite estimate of its basis limit in a vacuum, with ωB97M-V's solvation energy added: Hartree–Fock in quadruple zeta, MP2's correlation extrapolated from triple and quadruple zeta (both by PySCF), and Psi4's DLPNO-CCSD(T) less its local MP2 in triple zeta, with its normal cut-offs, but for a tight one on pairs and looser ones on triples. The bases are jun-cc-pV(n+d)Z for H, B to F and Al to Cl, cc-pwCVnZ for the d block, and aug-cc-pwCVnZ less its highest diffuse shell for the heavier p block, with core potentials from Cu on. The d block's outer cores and the heavier p block's d shells are correlated, and other cores are frozen. On 14 small reactions of ours, the local approximation was 0.014 eV (0.6% of their mean size) from canonical CCSD(T) on average, and at most 0.04 eV (3%), and bound every complex a little too weakly.", "charges_and_bond_orders": "Charges, Wiberg's bond orders (both in intrinsic atomic orbitals) and frontier levels are ωB97M-V's in SMD. Atoms are numbered by their lines in that point's own structure, and angles are in degrees.", "free_energies": "A free energy adds to each method's energy the zero-point and thermal terms of a rigid rotor and harmonic oscillator, with Grimme's free-rotor entropy for soft modes, at 1 mol/L. Each state is the lowest arrangement that was found for it, with no symmetry number or entropy of conformers, so values are for one bond. Changes of conformer and of hydrogen bonds, the moves of protons away from an intermediate's centre or within the reactants' and products' complexes, and a metal's uptake of water are all taken to be fast.", "barriers_and_rates": "The barrier is the largest rise in free energy along the path, from the separate reactants, their complex, or any intermediate that is reached before that rise's top. B3LYP-D4, with estimated thermal terms, judges which minima off the path are so reached. But where such a minimum seemed deep enough to raise the barrier, and its way in lay within about 30 kJ/mol of that top, ωB97M-V at 25 °C settles it for all methods. Every method's barrier is along the path that is lowest by ωB97M-V, which needn't be its own lowest. Rates are Eyring's, with no tunnelling or recrossing. The continuum is that of pure water at 25 °C at every temperature, which is a rough stand-in for a hot or concentrated bath, and its own entropy is counted in the energy. Bringing molecules together costs a gas's entropy here, so a barrier from the separate reactants probably grows too fast with temperature, by roughly 15 kJ/mol in 100 K, and these rates give no reliable activation energy."}, "known_errors": "These calculations missed their check against measurements, in every method. On 31 measured rates of molecules in water, ωB97M-V's barriers are 13 kJ/mol (17%) off on average, which is over a hundredfold in rate. It orders 49 of 53 clearly different pairs of molecules' rates rightly, but its differences are about as far off as the measured ones are large. Against 19 etch rates of Si, Ge and their compounds, each taken as one site's barrier, it's 27 kJ/mol (30%) off, and orders only 16 of 21 clear pairs rightly, so it doesn't predict selectivities. Its 22 activation energies are 30 kJ/mol (51%) too low on average. No molecule tested an oxidation, fluoride's attack on Si, or any bond of Si or Ge but Si–O, and nothing tested HfO₂, ZrO₂, a low-k film or any III–V compound but AlN. For Si–O bonds, ωB97M-V's barriers are 13 kJ/mol (19%) too high on average for four methylsiloxanes with H₃O⁺ and OH⁻, but 30 (30%) too low against six etch rates of silica. Water's own path also runs in such a bath, so a barrier above water's doesn't mean that this etchant slows the step. In our own tests, three new searches in place of the one, with an earlier and less thorough way of following them up, moved 102 barriers by 4 kJ/mol (6%) on average, 13 of them by over 10, and by at most 26. Converging and vibrating the structures again in a triple-zeta basis on every atom moved 21 smaller cases' barriers by 1.2 kJ/mol (1.4%) on average, and by at most 4. The forces leave out the grid's response. Adding it, on a finer grid, moved 34 structures' free energies by 0.3 kJ/mol on average (0.4% of a typical barrier), and by at most 3.", "separate_reactants": {"about": "The zero of every level is the cluster alone at 1 mol/L, and the etchant together with its waters at 1 mol/L, each in the continuum.", "cluster": {"centre": "Si2", "centre's_charge": 2.16, "centre's_neighbours": [{"atoms": "Si2–O1", "group": "OH, which leaves", "length_ang": 1.594, "bond_order": 0.82, "charge": -0.9, "hydrogen_bonds_accepted": 0}, {"atoms": "Si2–F3", "group": "F", "length_ang": 1.586, "bond_order": 0.66, "charge": -0.57, "hydrogen_bonds_accepted": 0, "angle_from_the_leaving_atom": 114}, {"atoms": "Si2–F4", "group": "F", "length_ang": 1.586, "bond_order": 0.66, "charge": -0.57, "hydrogen_bonds_accepted": 0, "angle_from_the_leaving_atom": 114}, {"atoms": "Si2–F5", "group": "F", "length_ang": 1.582, "bond_order": 0.66, "charge": -0.57, "hydrogen_bonds_accepted": 0, "angle_from_the_leaving_atom": 108}], "highest_filled_eV": -13.021, "lowest_empty_eV": 0.587}, "etchant_with_its_waters": {"molecules": "OH⁻ + 3 H₂O", "highest_filled_eV": -9.85}}, "mechanism": "associative: the centre takes a new group, and the bond breaks afterwards", "lowest_path_found": [{"point": "the reactants' complex", "molecules": "SiOF₃⁻ + 4 H₂O", "free_energy_at_25_C_kJ_per_mol": {"ωB97M-V": -48.4, "PBE0-D3(BJ)": -45.8, "r²SCAN-D4": -47.6, "LC-ωPBE-D3(BJ)": -42.5, "CCSD(T)": -49.0, "ωB97M-V in C-PCM": -52.9}, "energy_without_thermal_terms_by_ωB97M-V_kJ_per_mol": -118.0, "centre": "Si2", "centre's_charge": 2.06, "centre's_neighbours": [{"atoms": "Si2–O5", "group": "O, which leaves", "length_ang": 1.552, "bond_order": 1.04, "charge": -1.06, "hydrogen_bonds_accepted": 3}, {"atoms": "Si2–F1", "group": "F", "length_ang": 1.608, "bond_order": 0.62, "charge": -0.59, "hydrogen_bonds_accepted": 0, "angle_from_the_leaving_atom": 115}, {"atoms": "Si2–F3", "group": "F", "length_ang": 1.608, "bond_order": 0.62, "charge": -0.59, "hydrogen_bonds_accepted": 0, "angle_from_the_leaving_atom": 115}, {"atoms": "Si2–F4", "group": "F", "length_ang": 1.608, "bond_order": 0.62, "charge": -0.59, "hydrogen_bonds_accepted": 0, "angle_from_the_leaving_atom": 115}], "imaginary_modes_counted_as_real_per_cm": ["27i"]}, {"point": "saddle 1", "what": "Between the two ends of its descents, Si2–O8 forms, H10 moves from O7 to O5 and H14 moves from O8 to O7.", "unstable_mode_per_cm": "835i", "that_mode_mostly_changes": ["O7–H10", "O5–H10"], "free_energy_at_25_C_kJ_per_mol": {"ωB97M-V": -2.4, "PBE0-D3(BJ)": -2.9, "r²SCAN-D4": -10.7, "LC-ωPBE-D3(BJ)": -0.1, "CCSD(T)": 6.5, "ωB97M-V in C-PCM": -8.9}, "energy_without_thermal_terms_by_ωB97M-V_kJ_per_mol": -66.8, "centre": "Si2", "centre's_charge": 2.0, "centre's_neighbours": [{"atoms": "Si2–O5", "group": "OH, which leaves", "length_ang": 1.599, "bond_order": 0.91, "charge": -1.05, "hydrogen_bonds_accepted": 0}, {"atoms": "Si2–F1", "group": "F", "length_ang": 1.634, "bond_order": 0.58, "charge": -0.61, "hydrogen_bonds_accepted": 0, "angle_from_the_leaving_atom": 124}, {"atoms": "Si2–F3", "group": "F", "length_ang": 1.631, "bond_order": 0.59, "charge": -0.61, "hydrogen_bonds_accepted": 0, "angle_from_the_leaving_atom": 121}, {"atoms": "Si2–F4", "group": "F", "length_ang": 1.673, "bond_order": 0.54, "charge": -0.64, "hydrogen_bonds_accepted": 0, "angle_from_the_leaving_atom": 99}, {"atoms": "Si2–O8", "group": "OH₂", "length_ang": 2.022, "bond_order": 0.34, "charge": -0.74, "hydrogen_bonds_accepted": 0, "angle_from_the_leaving_atom": 90}], "other_changing_bonds": [{"atoms": "O5–H10", "length_ang": 1.193, "bond_order": 0.44}, {"atoms": "O7–H10", "length_ang": 1.229, "bond_order": 0.41}, {"atoms": "O7–H14", "length_ang": 1.673, "bond_order": 0.13}], "other_imaginary_modes_counted_as_real_per_cm": ["1i"]}, {"point": "intermediate 1", "what": "an adduct", "molecules": "SiH₂O₂F₃⁻ + 3 H₂O", "free_energy_at_25_C_kJ_per_mol": {"ωB97M-V": -78.0, "PBE0-D3(BJ)": -70.0, "r²SCAN-D4": -72.8, "LC-ωPBE-D3(BJ)": -73.5, "CCSD(T)": -74.6, "ωB97M-V in C-PCM": -81.6}, "energy_without_thermal_terms_by_ωB97M-V_kJ_per_mol": -158.3, "centre": "Si2", "centre's_charge": 2.0, "centre's_neighbours": [{"atoms": "Si2–O5", "group": "OH, which leaves", "length_ang": 1.672, "bond_order": 0.69, "charge": -0.89, "hydrogen_bonds_accepted": 1}, {"atoms": "Si2–F1", "group": "F", "length_ang": 1.642, "bond_order": 0.59, "charge": -0.61, "hydrogen_bonds_accepted": 0, "angle_from_the_leaving_atom": 118}, {"atoms": "Si2–F3", "group": "F", "length_ang": 1.704, "bond_order": 0.49, "charge": -0.63, "hydrogen_bonds_accepted": 1, "angle_from_the_leaving_atom": 89}, {"atoms": "Si2–F4", "group": "F", "length_ang": 1.714, "bond_order": 0.5, "charge": -0.66, "hydrogen_bonds_accepted": 0, "angle_from_the_leaving_atom": 92}, {"atoms": "Si2–O6", "group": "OH", "length_ang": 1.675, "bond_order": 0.69, "charge": -0.89, "hydrogen_bonds_accepted": 1, "angle_from_the_leaving_atom": 123}]}, {"point": "saddle 2", "what": "Between the two ends of its descents, Si2–O9 forms.", "unstable_mode_per_cm": "99i", "that_mode_mostly_changes": ["Si2–O9"], "free_energy_at_25_C_kJ_per_mol": {"ωB97M-V": -41.8, "PBE0-D3(BJ)": -27.8, "r²SCAN-D4": -34.9, "LC-ωPBE-D3(BJ)": -34.7, "CCSD(T)": -32.4, "ωB97M-V in C-PCM": -46.2}, "energy_without_thermal_terms_by_ωB97M-V_kJ_per_mol": -121.5, "centre": "Si2", "centre's_charge": 1.97, "centre's_neighbours": [{"atoms": "Si2–O5", "group": "OH, which leaves", "length_ang": 1.716, "bond_order": 0.62, "charge": -0.89, "hydrogen_bonds_accepted": 1}, {"atoms": "Si2–F1", "group": "F", "length_ang": 1.663, "bond_order": 0.55, "charge": -0.63, "hydrogen_bonds_accepted": 0, "angle_from_the_leaving_atom": 100}, {"atoms": "Si2–F3", "group": "F", "length_ang": 1.68, "bond_order": 0.51, "charge": -0.65, "hydrogen_bonds_accepted": 0, "angle_from_the_leaving_atom": 88}, {"atoms": "Si2–F4", "group": "F", "length_ang": 1.708, "bond_order": 0.5, "charge": -0.65, "hydrogen_bonds_accepted": 0, "angle_from_the_leaving_atom": 89}, {"atoms": "Si2–O6", "group": "OH", "length_ang": 1.707, "bond_order": 0.66, "charge": -0.94, "hydrogen_bonds_accepted": 0, "angle_from_the_leaving_atom": 160}, {"atoms": "Si2–O9", "group": "OH₂", "length_ang": 2.475, "bond_order": 0.15, "charge": -0.77, "hydrogen_bonds_accepted": 0, "angle_from_the_leaving_atom": 81}]}, {"point": "intermediate 2", "what": "an adduct", "molecules": "SiH₄O₃F₃⁻ + 2 H₂O", "free_energy_at_25_C_kJ_per_mol": {"ωB97M-V": -44.5, "PBE0-D3(BJ)": -30.7, "r²SCAN-D4": -38.6, "LC-ωPBE-D3(BJ)": -39.5, "CCSD(T)": -33.4, "ωB97M-V in C-PCM": -48.5}, "energy_without_thermal_terms_by_ωB97M-V_kJ_per_mol": -126.1, "centre": "Si2", "centre's_charge": 1.94, "centre's_neighbours": [{"atoms": "Si2–O5", "group": "OH, which leaves", "length_ang": 1.742, "bond_order": 0.57, "charge": -0.9, "hydrogen_bonds_accepted": 1}, {"atoms": "Si2–F1", "group": "F", "length_ang": 1.711, "bond_order": 0.5, "charge": -0.66, "hydrogen_bonds_accepted": 0, "angle_from_the_leaving_atom": 174}, {"atoms": "Si2–F3", "group": "F", "length_ang": 1.694, "bond_order": 0.51, "charge": -0.65, "hydrogen_bonds_accepted": 0, "angle_from_the_leaving_atom": 88}, {"atoms": "Si2–F4", "group": "F", "length_ang": 1.694, "bond_order": 0.52, "charge": -0.65, "hydrogen_bonds_accepted": 0, "angle_from_the_leaving_atom": 95}, {"atoms": "Si2–O6", "group": "OH", "length_ang": 1.731, "bond_order": 0.6, "charge": -0.97, "hydrogen_bonds_accepted": 0, "angle_from_the_leaving_atom": 90}, {"atoms": "Si2–O7", "group": "OH₂", "length_ang": 2.04, "bond_order": 0.31, "charge": -0.71, "hydrogen_bonds_accepted": 0, "angle_from_the_leaving_atom": 89}]}, {"point": "saddle 3", "what": "Between the two ends of its descents, H12 moves from O7 to O9 and H16 moves from O9 to O5.", "unstable_mode_per_cm": "1200i", "that_mode_mostly_changes": ["O7–H12", "O5–H16", "O9–H16", "O9–H12"], "free_energy_at_25_C_kJ_per_mol": {"ωB97M-V": -10.1, "PBE0-D3(BJ)": -4.2, "r²SCAN-D4": -17.7, "LC-ωPBE-D3(BJ)": -12.5, "CCSD(T)": 5.7, "ωB97M-V in C-PCM": -8.6}, "energy_without_thermal_terms_by_ωB97M-V_kJ_per_mol": -74.2, "centre": "Si2", "centre's_charge": 1.93, "centre's_neighbours": [{"atoms": "Si2–O5", "group": "OH, which leaves", "length_ang": 1.846, "bond_order": 0.47, "charge": -0.8, "hydrogen_bonds_accepted": 1}, {"atoms": "Si2–F1", "group": "F", "length_ang": 1.733, "bond_order": 0.47, "charge": -0.63, "hydrogen_bonds_accepted": 1, "angle_from_the_leaving_atom": 88}, {"atoms": "Si2–F3", "group": "F", "length_ang": 1.694, "bond_order": 0.5, "charge": -0.66, "hydrogen_bonds_accepted": 0, "angle_from_the_leaving_atom": 88}, {"atoms": "Si2–F4", "group": "F", "length_ang": 1.705, "bond_order": 0.51, "charge": -0.66, "hydrogen_bonds_accepted": 0, "angle_from_the_leaving_atom": 88}, {"atoms": "Si2–O6", "group": "OH", "length_ang": 1.728, "bond_order": 0.62, "charge": -0.96, "hydrogen_bonds_accepted": 0, "angle_from_the_leaving_atom": 178}, {"atoms": "Si2–O7", "group": "OH", "length_ang": 1.848, "bond_order": 0.46, "charge": -0.81, "hydrogen_bonds_accepted": 1, "angle_from_the_leaving_atom": 87}], "other_changing_bonds": [{"atoms": "O5–H16", "length_ang": 1.25, "bond_order": 0.39}, {"atoms": "O7–H12", "length_ang": 1.258, "bond_order": 0.38}, {"atoms": "O9–H12", "length_ang": 1.17, "bond_order": 0.46}, {"atoms": "O9–H16", "length_ang": 1.176, "bond_order": 0.46}]}, {"point": "intermediate 3", "what": "an adduct", "molecules": "SiH₄O₃F₃⁻ + 2 H₂O", "free_energy_at_25_C_kJ_per_mol": {"ωB97M-V": -43.5, "PBE0-D3(BJ)": -29.5, "r²SCAN-D4": -37.5, "LC-ωPBE-D3(BJ)": -38.8, "CCSD(T)": -31.4, "ωB97M-V in C-PCM": -46.1}, "energy_without_thermal_terms_by_ωB97M-V_kJ_per_mol": -126.5, "centre": "Si2", "centre's_charge": 1.94, "centre's_neighbours": [{"atoms": "Si2–O5", "group": "OH₂, which leaves", "length_ang": 2.039, "bond_order": 0.31, "charge": -0.71, "hydrogen_bonds_accepted": 0}, {"atoms": "Si2–F1", "group": "F", "length_ang": 1.712, "bond_order": 0.5, "charge": -0.65, "hydrogen_bonds_accepted": 0, "angle_from_the_leaving_atom": 83}, {"atoms": "Si2–F3", "group": "F", "length_ang": 1.711, "bond_order": 0.5, "charge": -0.65, "hydrogen_bonds_accepted": 0, "angle_from_the_leaving_atom": 84}, {"atoms": "Si2–F4", "group": "F", "length_ang": 1.694, "bond_order": 0.52, "charge": -0.65, "hydrogen_bonds_accepted": 0, "angle_from_the_leaving_atom": 173}, {"atoms": "Si2–O6", "group": "OH", "length_ang": 1.743, "bond_order": 0.57, "charge": -0.9, "hydrogen_bonds_accepted": 1, "angle_from_the_leaving_atom": 90}, {"atoms": "Si2–O7", "group": "OH", "length_ang": 1.719, "bond_order": 0.61, "charge": -0.96, "hydrogen_bonds_accepted": 0, "angle_from_the_leaving_atom": 87}]}, {"point": "saddle 4", "what": "Between the two ends of its descents, Si2–O5 breaks.", "unstable_mode_per_cm": "89i", "that_mode_mostly_changes": ["Si2–O5"], "free_energy_at_25_C_kJ_per_mol": {"ωB97M-V": -42.2, "PBE0-D3(BJ)": -28.2, "r²SCAN-D4": -35.3, "LC-ωPBE-D3(BJ)": -35.1, "CCSD(T)": -32.7, "ωB97M-V in C-PCM": -46.3}, "energy_without_thermal_terms_by_ωB97M-V_kJ_per_mol": -121.4, "centre": "Si2", "centre's_charge": 1.97, "centre's_neighbours": [{"atoms": "Si2–O5", "group": "OH₂, which leaves", "length_ang": 2.475, "bond_order": 0.15, "charge": -0.77, "hydrogen_bonds_accepted": 0}, {"atoms": "Si2–F1", "group": "F", "length_ang": 1.664, "bond_order": 0.55, "charge": -0.63, "hydrogen_bonds_accepted": 0, "angle_from_the_leaving_atom": 179}, {"atoms": "Si2–F3", "group": "F", "length_ang": 1.695, "bond_order": 0.51, "charge": -0.65, "hydrogen_bonds_accepted": 0, "angle_from_the_leaving_atom": 86}, {"atoms": "Si2–F4", "group": "F", "length_ang": 1.693, "bond_order": 0.51, "charge": -0.65, "hydrogen_bonds_accepted": 0, "angle_from_the_leaving_atom": 83}, {"atoms": "Si2–O6", "group": "OH", "length_ang": 1.706, "bond_order": 0.66, "charge": -0.94, "hydrogen_bonds_accepted": 0, "angle_from_the_leaving_atom": 80}, {"atoms": "Si2–O7", "group": "OH", "length_ang": 1.717, "bond_order": 0.62, "charge": -0.89, "hydrogen_bonds_accepted": 1, "angle_from_the_leaving_atom": 80}]}, {"point": "the products' complex", "molecules": "SiH₂O₂F₃⁻ + 3 H₂O", "free_energy_at_25_C_kJ_per_mol": {"ωB97M-V": -77.3, "PBE0-D3(BJ)": -69.5, "r²SCAN-D4": -72.0, "LC-ωPBE-D3(BJ)": -74.1, "CCSD(T)": -72.4, "ωB97M-V in C-PCM": -83.1}, "energy_without_thermal_terms_by_ωB97M-V_kJ_per_mol": -154.2, "centre": "Si2", "centre's_charge": 1.99, "centre's_neighbours": [{"atoms": "Si2–O5", "group": "OH₂, which leaves", "length_ang": 4.63, "bond_order": 0, "charge": -0.8, "hydrogen_bonds_accepted": 1}, {"atoms": "Si2–F1", "group": "F", "length_ang": 1.713, "bond_order": 0.49, "charge": -0.66, "hydrogen_bonds_accepted": 0}, {"atoms": "Si2–F3", "group": "F", "length_ang": 1.65, "bond_order": 0.58, "charge": -0.61, "hydrogen_bonds_accepted": 0}, {"atoms": "Si2–F4", "group": "F", "length_ang": 1.707, "bond_order": 0.49, "charge": -0.66, "hydrogen_bonds_accepted": 0}, {"atoms": "Si2–O6", "group": "OH", "length_ang": 1.656, "bond_order": 0.74, "charge": -0.95, "hydrogen_bonds_accepted": 0}, {"atoms": "Si2–O9", "group": "OH", "length_ang": 1.685, "bond_order": 0.66, "charge": -0.89, "hydrogen_bonds_accepted": 1}]}], "barrier": {"at_25_C_kJ_per_mol": {"ωB97M-V": 68.0, "PBE0-D3(BJ)": 65.8, "r²SCAN-D4": 55.1, "LC-ωPBE-D3(BJ)": 61.1, "CCSD(T)": 80.3, "ωB97M-V in C-PCM": 73.0}, "range_over_the_methods_kJ_per_mol": 25.2, "that_range_as_percent_of_ωB97M-V's_barrier": 37, "by_ωB97M-V_it_runs": "from intermediate 1 to saddle 3", "its_parts_by_ωB97M-V_kJ_per_mol": {"energy_in_a_vacuum": 137.0, "the_continuum": -52.9, "zero_point_energy": -19.6, "thermal_enthalpy": -2.5, "minus_T_times_entropy": 5.9}, "the_same_rise_by_the_structures'_B3LYP-D4_kJ_per_mol": 69.6}, "rates": [{"celsius": 25, "barrier_by_ωB97M-V_kJ_per_mol": 68.0, "log10_of_the_rate_per_second_with_1_mol_per_L_of_etchant": {"ωB97M-V": 0.9, "PBE0-D3(BJ)": 1.3, "r²SCAN-D4": 3.1, "LC-ωPBE-D3(BJ)": 2.1, "CCSD(T)": -1.3, "ωB97M-V in C-PCM": 0.0}}, {"celsius": 80, "barrier_by_ωB97M-V_kJ_per_mol": 69.0, "log10_of_the_rate_per_second_with_1_mol_per_L_of_etchant": {"ωB97M-V": 2.7, "PBE0-D3(BJ)": 3.0, "r²SCAN-D4": 4.6, "LC-ωPBE-D3(BJ)": 3.7, "CCSD(T)": 0.8, "ωB97M-V in C-PCM": 1.9}}], "another_path": {"mechanism": "associative: the centre takes a new group, and the bond breaks afterwards", "points": ["the reactants' complex", {"point": "saddle 5", "what": "Between the two ends of its descents, Si2–O8 forms and H10 moves from O7 to O5.", "unstable_mode_per_cm": "650i", "that_mode_mostly_changes": ["O7–H10", "O5–H10"], "free_energy_at_25_C_kJ_per_mol": {"ωB97M-V": -0.7, "PBE0-D3(BJ)": -0.6, "r²SCAN-D4": -10.1, "LC-ωPBE-D3(BJ)": 1.8, "CCSD(T)": 8.9, "ωB97M-V in C-PCM": -7.1}, "energy_without_thermal_terms_by_ωB97M-V_kJ_per_mol": -72.5, "note": "By ωB97M-V, with the thermal terms, it lies under a neighbouring minimum, and so is no barrier from that side.", "centre": "Si2", "centre's_charge": 2.0, "centre's_neighbours": [{"atoms": "Si2–O5", "group": "OH, which leaves", "length_ang": 1.598, "bond_order": 0.9, "charge": -1.03, "hydrogen_bonds_accepted": 0}, {"atoms": "Si2–F1", "group": "F", "length_ang": 1.677, "bond_order": 0.54, "charge": -0.64, "hydrogen_bonds_accepted": 0, "angle_from_the_leaving_atom": 98}, {"atoms": "Si2–F3", "group": "F", "length_ang": 1.635, "bond_order": 0.58, "charge": -0.61, "hydrogen_bonds_accepted": 0, "angle_from_the_leaving_atom": 121}, {"atoms": "Si2–F4", "group": "F", "length_ang": 1.635, "bond_order": 0.58, "charge": -0.61, "hydrogen_bonds_accepted": 0, "angle_from_the_leaving_atom": 121}, {"atoms": "Si2–O8", "group": "OH₂", "length_ang": 1.974, "bond_order": 0.36, "charge": -0.73, "hydrogen_bonds_accepted": 0, "angle_from_the_leaving_atom": 93}], "other_changing_bonds": [{"atoms": "O5–H10", "length_ang": 1.162, "bond_order": 0.47}, {"atoms": "O7–H10", "length_ang": 1.264, "bond_order": 0.39}]}, {"point": "intermediate 4", "what": "an adduct", "molecules": "SiH₃O₂F₃ + OH⁻ + 2 H₂O", "free_energy_at_25_C_kJ_per_mol": {"ωB97M-V": 2.1, "PBE0-D3(BJ)": 1.5, "r²SCAN-D4": -7.4, "LC-ωPBE-D3(BJ)": 3.9, "CCSD(T)": 10.4, "ωB97M-V in C-PCM": -5.8}, "energy_without_thermal_terms_by_ωB97M-V_kJ_per_mol": -76.4, "centre": "Si2", "centre's_charge": 2.02, "centre's_neighbours": [{"atoms": "Si2–O5", "group": "OH, which leaves", "length_ang": 1.62, "bond_order": 0.81, "charge": -0.97, "hydrogen_bonds_accepted": 0}, {"atoms": "Si2–F1", "group": "F", "length_ang": 1.673, "bond_order": 0.54, "charge": -0.64, "hydrogen_bonds_accepted": 0, "angle_from_the_leaving_atom": 95}, {"atoms": "Si2–F3", "group": "F", "length_ang": 1.634, "bond_order": 0.59, "charge": -0.61, "hydrogen_bonds_accepted": 0, "angle_from_the_leaving_atom": 120}, {"atoms": "Si2–F4", "group": "F", "length_ang": 1.634, "bond_order": 0.59, "charge": -0.61, "hydrogen_bonds_accepted": 0, "angle_from_the_leaving_atom": 121}, {"atoms": "Si2–O8", "group": "OH₂", "length_ang": 1.904, "bond_order": 0.4, "charge": -0.73, "hydrogen_bonds_accepted": 0, "angle_from_the_leaving_atom": 94}]}, {"point": "saddle 6", "what": "Between the two ends of its descents, H13 moves from O6 to O7 and H15 moves from O8 to O6.", "unstable_mode_per_cm": "938i", "that_mode_mostly_changes": ["O7–H13", "O6–H13"], "free_energy_at_25_C_kJ_per_mol": {"ωB97M-V": -1.2, "PBE0-D3(BJ)": -4.6, "r²SCAN-D4": -15.8, "LC-ωPBE-D3(BJ)": -2.0, "CCSD(T)": 8.8, "ωB97M-V in C-PCM": -9.1}, "energy_without_thermal_terms_by_ωB97M-V_kJ_per_mol": -70.0, "note": "By ωB97M-V, with the thermal terms, it lies under a neighbouring minimum, and so is no barrier from that side.", "centre": "Si2", "centre's_charge": 2.02, "centre's_neighbours": [{"atoms": "Si2–O5", "group": "OH, which leaves", "length_ang": 1.634, "bond_order": 0.78, "charge": -0.96, "hydrogen_bonds_accepted": 0}, {"atoms": "Si2–F1", "group": "F", "length_ang": 1.678, "bond_order": 0.54, "charge": -0.64, "hydrogen_bonds_accepted": 0, "angle_from_the_leaving_atom": 93}, {"atoms": "Si2–F3", "group": "F", "length_ang": 1.637, "bond_order": 0.58, "charge": -0.61, "hydrogen_bonds_accepted": 0, "angle_from_the_leaving_atom": 120}, {"atoms": "Si2–F4", "group": "F", "length_ang": 1.637, "bond_order": 0.58, "charge": -0.61, "hydrogen_bonds_accepted": 0, "angle_from_the_leaving_atom": 120}, {"atoms": "Si2–O8", "group": "OH₂", "length_ang": 1.853, "bond_order": 0.45, "charge": -0.76, "hydrogen_bonds_accepted": 0, "angle_from_the_leaving_atom": 95}], "other_changing_bonds": [{"atoms": "O6–H13", "length_ang": 1.182, "bond_order": 0.46}, {"atoms": "O6–H15", "length_ang": 1.411, "bond_order": 0.27}, {"atoms": "O7–H13", "length_ang": 1.249, "bond_order": 0.41}, {"atoms": "O8–H15", "length_ang": 1.079, "bond_order": 0.57}]}, "intermediate 1", "saddle 2", "intermediate 2", "saddle 3", "intermediate 3", "saddle 4", "the products' complex"], "barrier_at_25_C_kJ_per_mol": {"ωB97M-V": 68.0, "PBE0-D3(BJ)": 65.8, "r²SCAN-D4": 55.1, "LC-ωPBE-D3(BJ)": 61.1, "CCSD(T)": 80.3, "ωB97M-V in C-PCM": 73.0}}, "other_saddles_or_held_points": {"about": "These are the structures' own B3LYP-D4 energies, with no thermal terms, above the reactants' complex. None is on the paths above.", "list": [{"between": ["intermediate 1", "a side reaction's product"], "is_a_saddle": true, "energy_kJ_per_mol": 36.2, "changing_bonds_ang": ["Si–F 2.45", "F–H 1.60"]}, {"between": ["the products' complex", "an adduct"], "is_a_saddle": true, "energy_kJ_per_mol": 45.1, "changing_bonds_ang": ["Si–O 1.98", "O–H 1.25", "O–H 1.17"]}, {"between": ["intermediate 1", "an adduct"], "is_a_saddle": true, "energy_kJ_per_mol": 48.3, "changing_bonds_ang": ["O–H 1.08", "O–H 1.25", "O–H 1.41", "O–H 1.18"]}, {"between": ["intermediate 3", "intermediate 1"], "is_a_saddle": true, "energy_kJ_per_mol": 52.9, "changing_bonds_ang": ["Si–O 1.88", "O–H 1.33", "O–H 1.28", "O–H 1.15", "O–H 1.12"]}, {"between": ["intermediate 1", "an adduct"], "is_a_saddle": true, "energy_kJ_per_mol": 65.4, "changing_bonds_ang": ["O–H 1.36", "O–H 1.13", "O–H 1.10", "O–H 1.51", "O–H 1.30", "O–H 1.04"]}]}, "starts_in_the_search": 10380, "series": ["Si–OH, with OH or F on the centre, in which what changes is the number of F groups on the centre", "SiF₃–OH with each etchant"], "structures_ang": {"the separate cluster": ["O -0.261 -1.011 -0.725", "Si -0.049 0.326 0.116", "F -0.227 0.130 1.680", "F 1.379 0.985 -0.089", "F -1.134 1.374 -0.359", "H 0.292 -1.803 -0.622"], "the reactants' complex": ["F 2.598 -0.988 2.068", "Si 1.204 -1.551 1.496", "F 0.414 -2.004 2.821", "F 1.618 -2.948 0.814", "O 0.430 -0.574 0.571", "O -2.222 0.165 0.678", "O -1.291 1.788 -1.617", "O -0.102 -0.747 -2.066", "O 0.720 2.099 0.339", "H 1.598 2.281 -0.026", "H -2.174 0.779 -0.079", "H -0.959 0.918 -1.931", "H -0.596 2.060 -0.978", "H 0.115 -0.765 -1.097", "H -0.749 -1.458 -2.188", "H 0.692 1.113 0.462", "H -1.296 -0.169 0.733"], "saddle 1": ["F 1.264 0.142 -2.296", "Si 0.504 -1.217 -1.801", "F -0.784 -1.625 -2.714", "F 1.535 -2.179 -2.702", "O 0.735 -1.894 -0.371", "O 0.079 1.253 2.425", "O -0.713 -1.045 1.365", "O -0.780 0.110 -0.976", "O 0.274 2.392 -0.047", "H 0.047 -1.548 0.540", "H -0.632 1.641 2.956", "H -1.340 -1.703 1.696", "H -0.270 0.363 2.123", "H -1.032 -0.252 -0.074", "H -0.354 0.989 -0.758", "H 0.254 2.063 0.890", "H 1.214 2.509 -0.256"], "intermediate 1": ["F 0.281 3.181 0.592", "Si 0.432 1.551 0.714", "F -0.251 1.393 -0.838", "F 1.112 1.749 2.275", "O 1.834 0.839 0.145", "O -0.852 0.682 1.347", "O -2.110 -1.565 0.352", "O 1.724 -1.530 -1.390", "O -0.968 -0.969 -2.117", "H -1.661 -0.774 0.735", "H -0.810 0.581 2.310", "H -1.698 -2.323 0.794", "H -1.431 -1.324 -1.324", "H 2.528 0.758 0.816", "H 1.816 -0.713 -0.855", "H -0.746 -0.060 -1.836", "H 0.802 -1.474 -1.720"], "saddle 2": ["F 0.021 2.876 -1.144", "Si 0.579 1.414 -0.581", "F -0.402 0.461 -1.557", "F 1.673 2.089 0.544", "O -0.541 1.153 0.694", "O 1.863 1.136 -1.670", "O -2.467 -0.684 0.825", "O -0.606 -2.592 0.253", "O 1.439 -0.741 0.281", "H -0.228 1.481 1.548", "H -1.358 -1.983 0.468", "H -1.788 0.044 0.752", "H -3.095 -0.519 0.106", "H -0.571 -3.222 0.989", "H 2.056 -1.003 -0.419", "H 2.691 1.528 -1.361", "H 0.735 -1.436 0.272"], "intermediate 2": ["F 0.964 0.527 2.667", "Si 0.112 -0.364 1.481", "F -0.864 0.991 1.197", "F -0.937 -0.988 2.657", "O -0.678 -1.155 0.144", "O 1.287 -1.634 1.548", "O 1.367 0.563 0.166", "O 0.246 1.700 -1.968", "O -1.928 0.099 -1.823", "H -0.290 -2.016 -0.057", "H 1.910 -1.515 2.277", "H 0.938 1.002 -0.627", "H 2.007 -0.075 -0.188", "H -0.013 2.619 -1.800", "H -0.605 1.190 -2.017", "H -1.489 -0.427 -1.092", "H -2.026 -0.518 -2.563"], "saddle 3": ["F 0.051 -0.888 -0.950", "Si 0.739 0.235 0.177", "F 1.323 1.428 1.229", "F 2.168 0.274 -0.751", "O 0.083 1.593 -0.889", "O 1.307 -1.012 1.229", "O -0.895 0.274 1.039", "O 0.158 -3.610 -1.050", "O -1.968 2.225 0.172", "H -0.045 1.311 -1.806", "H 1.094 -1.900 0.915", "H -1.583 1.290 0.760", "H -0.798 0.160 1.996", "H 0.140 -2.630 -1.041", "H 1.067 -3.833 -1.300", "H -0.989 2.074 -0.462", "H -1.852 3.010 0.731"], "intermediate 3": ["F -2.482 1.197 -0.156", "Si -1.532 -0.212 -0.366", "F -2.084 -0.293 -1.984", "F -2.793 -1.220 0.149", "O -0.183 1.126 -1.104", "O -0.853 0.001 1.224", "O -0.362 -1.436 -0.660", "O 1.680 -0.379 1.906", "O 2.373 0.686 -0.483", "H -0.366 2.031 -0.805", "H -1.267 0.725 1.711", "H -0.449 -1.805 -1.548", "H 0.709 -0.278 1.678", "H 1.822 -1.333 1.997", "H 2.249 0.229 0.391", "H 0.778 0.944 -0.880", "H 2.760 0.018 -1.069"], "saddle 4": ["F 1.183 0.682 2.827", "Si 0.542 -0.220 1.584", "F -0.660 0.903 1.176", "F 1.632 -1.507 1.732", "O -0.376 -1.586 -0.263", "O -0.597 -1.160 2.440", "O 1.463 0.405 0.277", "O 0.546 1.824 -1.793", "O -1.510 0.078 -2.150", "H -1.095 -2.078 0.160", "H -1.455 -0.719 2.502", "H 0.900 1.340 -0.996", "H 2.248 -0.124 0.079", "H 0.272 2.693 -1.462", "H -0.804 0.773 -2.111", "H -0.819 -1.028 -0.950", "H -1.471 -0.275 -3.052"], "the products' complex": ["F -2.997 0.654 1.411", "Si -1.942 -0.201 0.367", "F -3.232 -1.092 -0.147", "F -0.934 -1.142 -0.639", "O 2.515 0.392 -0.739", "O -1.577 1.206 -0.427", "O 1.653 -0.931 1.494", "O 0.451 1.279 -2.295", "O -1.060 -0.761 1.688", "H -0.889 1.143 -1.130", "H -1.365 -0.408 2.537", "H 0.666 -0.906 1.568", "H 0.361 0.642 -3.020", "H 2.199 -0.076 0.076", "H 1.216 0.949 -1.759", "H 1.875 -1.872 1.426", "H 3.059 1.125 -0.414"], "saddle 5": ["F 1.382 -1.690 2.759", "Si 1.098 -1.047 1.237", "F 1.096 -2.538 0.566", "F 2.528 -0.254 1.264", "O -0.270 -0.289 1.569", "O -1.283 -0.923 -1.779", "O -1.598 0.987 -0.010", "O 1.097 -0.472 -0.652", "O 0.582 2.142 -0.898", "H -0.918 0.327 0.827", "H -1.722 -1.738 -1.490", "H -2.390 1.348 0.411", "H -1.599 -0.208 -1.146", "H 1.073 0.524 -0.751", "H 0.276 -0.776 -1.138", "H 0.973 2.720 -0.226", "H -0.323 1.888 -0.542"], "intermediate 4": ["F 1.377 -1.697 2.711", "Si 1.115 -1.053 1.189", "F 1.111 -2.546 0.524", "F 2.527 -0.234 1.259", "O -0.279 -0.326 1.581", "O -1.240 -0.906 -1.764", "O -1.628 1.023 -0.114", "O 1.075 -0.454 -0.618", "O 0.587 2.116 -0.817", "H -0.839 0.226 0.907", "H -1.685 -1.712 -1.464", "H -2.451 1.423 0.198", "H -1.571 -0.160 -1.149", "H 1.048 0.553 -0.705", "H 0.254 -0.762 -1.122", "H 0.952 2.656 -0.100", "H -0.354 1.854 -0.518"], "saddle 6": ["F 1.447 -1.682 2.686", "Si 1.142 -1.059 1.157", "F 1.055 -2.574 0.544", "F 2.580 -0.276 1.180", "O -0.217 -0.290 1.638", "O -1.187 -0.856 -1.678", "O -1.673 0.978 -0.185", "O 1.017 -0.499 -0.605", "O 0.610 2.141 -0.833", "H -0.786 0.210 0.978", "H -1.621 -1.666 -1.371", "H -2.594 1.233 -0.040", "H -1.559 0.026 -0.985", "H 1.059 0.495 -0.704", "H 0.100 -0.762 -1.107", "H 0.953 2.682 -0.105", "H -0.324 1.899 -0.570"]}, "run_times": ["search by a learned potential (OrbMol-v2) plus a model of solvation, 2 runs (11 to 17 atoms): 298 to 1,162 s each on 16 vCPUs (AMD EPYC).", "convergence of saddles, with the descents to their ends, by B3LYP-D4 in C-PCM water, in PySCF, 14 runs (17 atoms): 113 to 456 s each on 8 vCPUs (AMD EPYC, Intel Xeon).", "relaxation of the lowest candidates by B3LYP-D4 in C-PCM water, in PySCF, 6 runs (17 atoms): 144 to 362 s each on 8 vCPUs (AMD EPYC, Intel Xeon).", "vibrations by B3LYP-D4 in C-PCM water, in PySCF, 12 runs (17 atoms): 148 to 289 s each on 16 vCPUs (AMD EPYC, Intel Xeon).", "def2-TZVPD single points in PySCF, in four functionals in SMD water, and in ωB97M-V also in C-PCM and a vacuum, 20 runs (3 to 17 atoms): 18 to 433 s each on 4 vCPUs (AMD EPYC, Intel Xeon).", "search by a learned potential (OrbMol-v2) plus a model of solvation, 2 runs (3 to 6 atoms): 10 to 93 s each on 4 vCPUs (AMD EPYC).", "relaxation of the lowest candidates by B3LYP-D4 in C-PCM water, in PySCF, 3 runs (3 to 11 atoms): 16 to 108 s each on 4 vCPUs (AMD EPYC).", "vibrations by B3LYP-D4 in C-PCM water, in PySCF, 3 runs (3 to 11 atoms): 7 to 101 s each on 4 vCPUs (AMD EPYC)."]}